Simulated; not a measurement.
{"what": "One Cl atom of 5 eV hits bare Mo(110), along the normal, as an ion from a plasma would", "aimed_at": "point 1 of an evenly scattered sequence", "series": "Other records change one of the energy, the projectile, the angle, the aim and the surface.", "method": "Born–Oppenheimer dynamics on r²SCAN forces from plane-wave PAW DFT in VASP, at a cutoff of 400 eV, with the PAW files Mo_sv_GW and Cl_h, the Γ point, Gaussian smearing of 0.2 eV and no dipole correction. Our script moved the atoms by velocity Verlet, with a varying time step. The slab was relaxed in r²SCAN, to forces of 0.03 eV/Å, and starts at rest, with no thermal or zero-point motion. The Cl arrives as a neutral atom with 5 eV far from the surface, and stands for an ion that has been neutralised on its way in. It starts 1.1 Å beyond a bond's length, without spin, which the metal would soon quench, and at the speed that gives the total energy of the spin-polarised atom far away. The atoms at the slab's back are on weak springs, with friction and a mass of at least 16 daltons, so that they take up the shock as a deep solid would. Atoms over 5.4 Å to the side of the first contact have a weaker friction, which takes up what would have spread sideways, unless the projectile has touched them or they're off their sites. Spin-polarised states are tried as atoms come loose, but only for H and for those with two or more unpaired electrons when free, and not always for fast ones, which can be taken out from 1 Å beyond a bond's length. If a trial's state is lower, and the atom or group that gains the moment is loose, that gets the difference back as motion, having been pulled back by too high a state. Otherwise the difference is lost. Whatever comes clear of the slab is taken out of the cell, and its energy is corrected for the rest of its way by calculating it and the slab apart. The run ends 60 fs after the last atom had 1 eV or was on its way out, or at a limit of time or steps. It goes on for up to 510 fs after the hardest collision while a halogen, or a projectile heavier than He, is driven in and most of the energy is potential, since it may then rebound. If a bond has changed, an atom other than H is over 2 Å from its place, or the slab has gained or lost an atom, it's then relaxed with its back held, which is a sudden quench.", "surface": "The slab was cut from the bulk crystal, with 5 atomic layers. The lowest 2 are held at the bulk's places. For this impact it was repeated sideways, to 2.17 times the area. The cell is Mo₁₃₀, over 182 Å², and 8.8 Å thick. Here only 26 atoms count as its back, and the rest are free.", "known_errors": "This is one trajectory, and no yield or mean. The first collision changes smoothly with the aim and the energy, but what leaves and what damage stays can change wholly with a shift of a few tenths of an Å, as a real surface's vibrations would bring. The surface is undamaged, where one under a plasma is soon disordered. The electrons stay in their ground state, so an ion's neutralisation energy and any heating of the electrons are left out. The usual cells' sizes and frictions were tested with the learned potential NEP89 and a ZBL repulsion, on 780 impacts of Ar at 25 to 75 eV on 13 surfaces, against cells of about 800 to 1,500 atoms, which for the amorphous ones were wider but no deeper. The projectile's fate was the same in 97%, and the energy that it kept differed by a mean 0.4% of the impact's. Where either cell lost an atom off its top, both lost as many in about 70%. The counts of broken bonds differed by 28% of their mean. This sort of impact hasn't been checked against measurements.", "depths": "Depths count down from the host's top, which is the highest atom of its own elements in the slab at rest, outside any loose molecule, and are negative above that. Bonds are judged by distance.", "first_atoms_near_the_line_of_flight_in_r²SCAN": [{"atom": "Mo", "depth_Å": 0.0, "off_the_line_by_Å": 0.87, "bonded_to": "10 Mo", "its_shortest_bond_Å": 2.64, "Bader_charge_e": -0.06}, {"atom": "Mo", "depth_Å": 2.12, "off_the_line_by_Å": 0.84, "bonded_to": "14 Mo", "its_shortest_bond_Å": 2.64, "Bader_charge_e": 0.06}, {"atom": "Mo", "depth_Å": 4.37, "off_the_line_by_Å": 0.87, "bonded_to": "14 Mo", "its_shortest_bond_Å": 2.72, "Bader_charge_e": 0.02}, {"atom": "Mo", "depth_Å": 6.62, "off_the_line_by_Å": 0.84, "bonded_to": "14 Mo", "its_shortest_bond_Å": 2.64, "Bader_charge_e": 0.05}], "outcome_in_r²SCAN": "The Cl stays, and once relaxed lies 2.0 Å above the host's top, bonded to 3 Mo (2.49 to 2.60 Å). Nothing leaves within 640 fs. Once relaxed, the slab's remaining atoms are within 0.1 Å of their places, and no bond between them is broken or new.", "the_trajectory_in_r²SCAN": {"fs": 640, "steps": 244, "the_projectile's_greatest_depth_Å": -1.37, "its_closest_approaches_Å": {"Mo": 1.75}, "greatest_kinetic_energy_of_one_of_the_slab's_atoms_eV": {"Mo": {"in_the_trajectory": 3.64, "from_a_head-on_collision_of_two_free_atoms": 3.94}}, "where_the_energy_is_at_the_end_eV": {"the_motion_of_all_that_left": 0.0, "the_motion_of_all_that_stayed": 2.18, "potential_energy": -1.66, "taken_up_by_friction": 4.41, "lost_by_the_total's_error": 0.07}, "some_steps": {"columns": ["fs", "the projectile's depth, Å", "its kinetic energy, eV", "its nearest atom, Å", "the slab's kinetic energy, eV", "the potential energy, eV"], "rows": [[1.3, -3.42, 7.11, "Mo 3.53", 0.0, -2.11], [11.1, -2.79, 8.17, "Mo 2.91", 0.01, -3.18], [20.4, -2.15, 8.78, "Mo 2.30", 0.03, -3.83], [32.3, -1.47, 2.76, "Mo 1.75", 0.78, 1.51], [46.8, -1.43, 4.24, "Mo 2.18", 3.74, -3.02], [59.9, -1.69, 4.31, "Mo 2.26", 2.5, -1.84], [72.8, -2.06, 4.47, "Mo 2.46", 1.77, -1.27], [177.0, -2.64, 3.32, "Mo 2.87", 3.33, -1.97], [299.5, -2.47, 2.22, "Mo 2.43", 2.32, -0.85], [415.9, -2.68, 1.38, "Mo 3.03", 2.36, -1.22], [612.8, -2.37, 0.38, "Mo 2.31", 2.31, -1.99]]}}, "the_hardest_collision": {"about": "The step with the greatest force on the projectile, before anything had left. Its potential energy counts from the slab at rest and the projectile far away, and is a single point in each method on r²SCAN's structures. ", "fs": 32.3, "depth_Å": -1.47, "nearest_atom": "Mo", "distance_Å": 1.75, "r²SCAN_force_eV_per_Å": 25.8, "the_projectile's_kinetic_energy_eV": 2.76, "potential_energy_eV": {"r²SCAN": 1.5, "r²SCAN+rVV10": 1.3, "PBEsol": 0.86, "RPBE": 2.15}, "the_methods'_spread": "1.29 eV, which is 26% of the impact's energy"}, "afterwards": {"about": "The slab was relaxed in r²SCAN to forces of 0.05 eV/Å, which can leave a few tenths of an eV of strain. The lasting energy is that of this slab over the untouched slab's and the free projectile's. The other methods' are single points on r²SCAN's structures. One k-point couples the damage to its periodic images, so each method's value includes +0.10 eV, by which a shifted 2×2 mesh changes r²SCAN's on the same structures.", "lasting_energy_eV (negative is downhill)": {"r²SCAN": -4.32, "r²SCAN+rVV10": -4.51, "PBEsol": -4.64, "RPBE": -3.7}, "methods_on_its_sign": "they agree", "the_projectile's_place": "6.37 14.15 1.95"}, "starting_structure": {"about": "36 atoms at and beneath the first contact, relaxed in r²SCAN. All places are in Cartesian Å, with x and y from the aim, and z from the host's top. The line of flight crosses x = y = 0 at z = 2.00.", "cell": [[8.532, -10.725, 0.0], [13.745, 4.022, 0.0], [0.0, 0.0, 22.8]], "atoms": ["Mo -0.59 -0.64 0.00", "Mo -0.11 2.04 0.00", "Mo 2.26 0.70 0.00", "Mo 1.78 -1.98 0.00", "Mo -2.95 0.70 0.00", "Mo -1.06 -3.32 0.00", "Mo -3.43 -1.98 0.00", "Mo -2.48 3.38 0.00", "Mo 2.73 3.38 0.00", "Mo 4.63 -0.64 0.00", "Mo 0.36 4.72 0.00", "Mo 1.31 -4.66 0.00", "Mo 4.15 -3.32 0.00", "Mo 5.10 2.04 0.00", "Mo -5.33 2.04 0.00", "Mo -5.80 -0.64 0.00", "Mo 0.84 0.03 -2.12", "Mo -1.53 1.37 -2.12", "Mo -2.01 -1.31 -2.12", "Mo 0.36 -2.65 -2.12", "Mo 1.31 2.71 -2.12", "Mo 3.21 -1.31 -2.12", "Mo 3.68 1.37 -2.12", "Mo -1.06 4.05 -2.12", "Mo -4.38 0.03 -2.12", "Mo -2.48 -3.99 -2.12", "Mo -3.90 2.71 -2.12", "Mo 2.73 -3.99 -2.12", "Mo -0.11 -5.33 -2.12", "Mo -0.59 -0.64 -4.37", "Mo -0.11 2.04 -4.37", "Mo 2.26 0.70 -4.37", "Mo 1.78 -1.98 -4.37", "Mo -2.96 0.70 -4.37", "Mo -1.06 -3.32 -4.37", "Mo -3.43 -1.98 -4.37"]}, "run_times": ["r²SCAN relaxation in VASP, 2 runs (130 atoms): 4,029 to 4,378 s each on 32 vCPUs (AMD EPYC).", "single points of a free atom or molecule in VASP, in several spin states (r²SCAN) (1 atoms): 28 s on 16 vCPUs (AMD EPYC).", "a leg of a r²SCAN trajectory in VASP, 6 runs (131 atoms): 5,624 to 12,266 s each on 32 vCPUs (AMD EPYC, Intel Xeon).", "single points in VASP (r²SCAN, r²SCAN+rVV10, PBEsol, RPBE), 3 runs (130 to 131 atoms): 2,051 to 3,001 s each on 32 vCPUs (AMD EPYC, Intel Xeon).", "single points of a free atom or molecule in VASP, in several spin states (r²SCAN, r²SCAN+rVV10, PBEsol, RPBE) (1 atoms): 68 s on 16 vCPUs (AMD EPYC).", "r²SCAN relaxation in VASP, after an impact (131 atoms): 2,302 s on 32 vCPUs (AMD EPYC).", "single point in VASP (r²SCAN), 2 runs (130 to 131 atoms): 2,999 to 3,817 s each on 32 vCPUs (Intel Xeon).", "r²SCAN single point in VASP, with Bader's charges by critic2 (130 atoms): 1,314 s on 32 vCPUs (AMD EPYC)."]}